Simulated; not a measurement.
{"formula": "Ra2SrPaO6", "space_group": "C2/m", "property": "magnetic ground state among collinear orders", "method": {"name": "r²SCAN", "program": "dft", "known_error": "On oxides and halides that come out as metals without a U in our tests, it told rightly whether a magnet has a net moment or is an antiferromagnet in 25 of 44, and gave moments to 32 of 38 that have no magnetic order."}, "notes": ["The moments are spins alone, and a site's is that within a sphere whose radius is about 0.4 of its atom's shortest bond.", "A label such as O1 counts that element's sites, in the structure's order.", "The values with spin–orbit coupling rest on a further run, with no atom moved and the spins started along c. All the others leave it out.", "Nearly all the compounds of Ra from which the hull is built are copies of like elements' compounds, so a missing competing phase is likelier than usual.", "Few compounds of Pa have been made, so a missing competing phase is likelier than usual.", "Without a U, r²SCAN can turn an insulating oxide or halide with moments into a metal.", "r²SCAN can give a metal moments that are too large, or that the real one lacks, and can choose the wrong order."], "caution": "Some of these results are doubtful; see the notes after them.", "values": {"magnetic_order": "ferromagnetic", "kind_of_order_is_decided_in_this_method": false, "net_moment_μB_per_formula_unit": 1.0, "magnetisation_T": 0.063, "site_moments_μB": {"Pa": 0.07, "O1": 0.16, "O2": 0.14}, "spin_polarisation_at_fermi_level_percent": -100, "whole_band_gap_of_the_insulating_spin_eV": 4.1, "with_spin_orbit": {"sizes_of_spin_moments_μB": {"O": 0.1}, "net_spin_moment_μB_per_formula_unit": 0.7}, "without_it_on_the_same_k_points": {"sizes_of_spin_moments_μB": {"O": 0.15}, "net_spin_moment_μB_per_formula_unit": 1.0}, "list_of_orders": [{"order": "parallel spins", "energy_meV_per_magnetic_atom": 0}, {"order": "spins opposed in half of the O1–O1 pairs at 3.87 Å", "energy_meV_per_magnetic_atom": 3.4}, {"order": "no moments", "energy_meV_per_magnetic_atom": 12.1}]}, "structure": {"cell": {"a": 11.101, "b": 6.32, "c": 6.447, "beta": 125.32}, "sites": [["Ra", "4i", 0.2516, 0, 0.762], ["Sr", "2a", 0, 0, 0], ["Pa", "2d", 0, 0.5, 0.5], ["O", "4i", 0.269, 0, 0.3474], ["O", "8j", 0.0491, 0.2668, 0.7814]], "relaxed_in": "r²SCAN", "starting_structure": "a guess, made by putting other elements into another crystal's structure, with its cell estimated from like compounds, by learned potentials and a fit to DFT's volumes"}, "ground_state": {"method": "r²SCAN", "program": "dft", "energy_above_hull_meV_per_atom": 8}, "notes_on_the_results": {"notes": ["By their coarse meshes of k-points, the list's energies can be several meV off.", "The polarisation is averaged over about 0.1 eV, and is negative since it favours the minority spin.", "The crystal's relaxation began in space group P2_1/c with 20 atoms in the primitive cell, and ended within 0.03 Å of the higher symmetry of space group C2/m.", "The magnetic order is undecided, since the lowest states are too close to rank with confidence. One of them has opposed spins and no net moment, and the values are for another.", "No state is clearly lower than this one, of those found from 18 collinear starts. The list's distances and energies, per O, are from rougher runs with fewer k-points, on the structure relaxed from parallel spins. With the two compared states relaxed and with the full k-points, the best other state lies 2.6 meV per O higher. One rougher run, whose opposed spins are slight within the atomic spheres, ended 1.4 meV per O above parallel spins, and isn't counted among the other states.", "It is a half-metal, with its gap in the majority spin.", "Spin–orbit coupling takes the ground state's density of states at the Fermi level from 0.37 to 0.53 per eV per atom. So large a change may come from a sharp peak, and is then unreliable."]}}